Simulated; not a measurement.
{"property": "binding of a point defect to a dislocation", "host": "Nb", "host_structure": "bcc", "dislocation": "1/2⟨111⟩ screw dislocation", "burgers_vector": "1/2⟨111⟩, 2.83 Å long", "line": "⟨111⟩", "defect": "Bi in place of Nb", "series": ["Substitutes for Nb, and its vacancy, at the 1/2⟨111⟩ screw dislocation in Nb, by defect", "Bi in place of Nb at the dislocations of Nb, by dislocation", "Substitutional Bi at the 1/2⟨111⟩ screw dislocation in bcc elements, by host"], "definition": "The defect's energy in the perfect crystal less that at its best place found at the core, each over the same cell without it, so that a positive value means attraction. The defect is defined by the atoms added and removed, and may take any shape.", "cell": "A periodic cell of 405 atoms, 8.5 Å long along the line, has two straight dislocations of opposite sign. Each lies 20 Å from the nearest other, and the cell was strained to cancel its mean normal stresses across the line, which leaves shear stresses of up to 0.1 GPa. One dislocation takes the defect.", "method": "Plane-wave PAW DFT in our DFT code, at 0 K, with no vibrations or spin–orbit coupling. Every run has a cutoff of 330 eV (the middle of its fade, and below the program's default for many elements) and Gaussian smearing of 0.25 eV. PBEsol relaxed the structures, at its own lattice. The values in r²SCAN and RPBE are single points on those, scaled to each one's own volume. Each supercell's energy follows our DFT code's search for lower electronic states, magnetic ones included. The reference is a perfect supercell of 216 atoms with the same length along the line. Forces are under 0.02 eV/Å, with the atoms over 11 Å across the line from the defect held, on a 1×1×2 k-mesh that is shifted by a quarter step. Half-shifted meshes of 2×2×7 and 3×3×7 in the two cells, run from the same moments with no new search, change PBEsol's binding by +0.11 eV, which is added to each method's value. They also decide between places within 0.08 eV.", "search": "At the core the learned potential PET-MAD made 31 relaxations, from unlike sites and from random leaps. DFT relaxed 6 structures: the lowest of those and some sites picked for their strain or bonding. The perfect crystal was searched likewise, with 1 in DFT.", "known_errors": "This kind of calculation narrowly missed its check against measurements. r²SCAN gave 9 of 13 bindings within a factor of 1.5 (median error 18%), while H in Al, N in Fe, O in Ta and Ag in Al were 36 to 70% too weak. Differences between like cases had 13 of 16 signs right, but a median error of 53%, where 50% was allowed. That covers only the hosts Al, Fe, Ni, Cu, Ag, Ta and W. In a test with embedded-atom potentials, this cell bound a vacancy 1% more strongly in W and 7% more strongly in Fe than a cell over twice as wide. In 5 DFT repeats, a line at least half as long again changed the binding by 0.015 eV (3%) on average. In 11 random cases, a search twice as wide and from another seed changed none by over 0.03 eV (3%). On nine bindings in Al, Cu, Mo and W, eight of them in smaller cells, r²SCAN in VASP differed by 0.012 eV (2%) on average, and by at most 0.035 eV (9%). On 27 in Al, Nb and Ta it differed by 0.029 eV (4%) on average, and most for Fe, whose moments differed too: by 0.12 eV (14%) in Ta, and by 0.23 eV in Nb, where our DFT code found no binding. In 58 tests of r²SCAN, PBEsol and RPBE on small cells, these settings gave forces within 0.5% of those at 600 eV with the default cores.", "doubts": ["Some of these results are doubtful; see the notes after them."], "binding_energy_eV": {"PBEsol": -0.08, "r²SCAN": -0.11, "RPBE": -0.04}, "agreement": "All find repulsion. They span 0.07 eV, or 91% of their mean size.", "by_place": {"about": "PBEsol's binding at each unlike place that it relaxed, on the relaxations' mesh, plus the finer meshes' change of the best place's binding. So the other rows can be 0.1 eV off.", "columns": ["x from the core's middle (Å)", "y", "the clean site's volume (% over the crystal's)", "nearest atoms", "binding (eV)"], "rows": [[-2.6, 1.8, 0.8, "12 Nb at 2.85–3.27 Å", -0.08], [9.7, -9.7, 0.1, "14 Nb at 2.88–3.31 Å", 0.07, "between the dislocations"], [-4.0, -5.2, 0.6, "14 Nb at 2.88–3.42 Å", -0.1], [1.5, 8.8, -0.6, "14 Nb at 2.88–3.37 Å", -0.11], [-5.3, -2.9, 0.3, "14 Nb at 2.88–3.41 Å", -0.11], [-1.2, -0.6, 2.8, "12 Nb at 2.85–3.40 Å", -0.11]]}, "structures_in_PBEsol": {"about": "Of the main states. Atoms are given in Å from the guest, with z along the line, and at the core y normal to {110}. The crystal's nearest neighbours are 2.83 Å apart. A Löwdin charge depends on its basis, and suits only a comparison of the two places.", "clean_core": {"atoms_unlike_the_crystal's_by_common_neighbour_analysis_in_2.83_ang_of_line": {"other": 3}}, "at_the_core": {"ang_from_the_core's_middle": 3.2, "clean_site's_Voronoi_volume_percent_over_the_crystal's": 0.8, "nearest_atoms": "12 Nb at 2.85–3.27 Å", "ang_off_its_site": 0.11, "host_atoms_that_moved_over_0.3_bonds": 0, "Lowdin_charge_e": -0.06, "moment_added_to_the_cell_muB": 0.0, "atoms": ["Bi 0.00 0.00 0.00", "Nb -2.71 -0.02 -0.88", "Nb -1.27 2.40 0.88", "Nb 0.10 -0.10 2.87", "Nb 0.14 -0.04 -2.87", "Nb 2.86 -0.08 0.38", "Nb 1.48 -2.47 -0.33", "Nb 1.52 2.29 -1.33", "Nb -1.25 -2.44 1.35", "Nb -1.25 -2.37 -1.54", "Nb 1.46 2.25 1.55", "Nb -2.57 -0.04 2.01", "Nb -1.19 2.30 -2.00", "Nb 2.92 -0.07 -2.50", "Nb 1.50 -2.52 2.54"]}, "in_the_perfect_crystal": {"nearest_atoms": "14 Nb at 2.89–3.29 Å", "ang_off_its_site": 0.0, "host_atoms_that_moved_over_0.3_bonds": 0, "Lowdin_charge_e": -0.06, "moment_added_to_the_cell_muB": 0.0, "atoms": ["Bi 0.00 0.00 0.00", "Nb 0.00 0.00 -2.89", "Nb 0.00 0.00 2.89", "Nb 1.39 -2.40 -0.97", "Nb -1.39 2.40 0.97", "Nb 2.77 0.00 0.98", "Nb -2.77 0.00 -0.98", "Nb -1.39 -2.40 0.98", "Nb 1.39 2.40 -0.98", "Nb 2.68 0.00 -1.89", "Nb -2.68 0.00 1.89", "Nb -1.34 -2.32 -1.89", "Nb 1.34 2.32 1.89", "Nb 1.34 -2.32 1.90", "Nb -1.34 2.33 -1.90"]}}, "notes_on_the_results": {"doubts": ["The defect is hardly bound or is repelled, so the value is only that of the best place tried, 3 Å from the core's middle, and would tend to zero farther out."]}, "run_times": ["PBEsol relaxation of the host alone in the dipole's cell, with a search for lower electronic states, in our DFT code (405 atoms): 86 s on one H200.", "a search of a defect's sites and shapes, with the learned potential PET-MAD, 2 runs (216 to 405 atoms): 72 to 112 s each on 16 vCPUs (Intel Xeon).", "PBEsol relaxation of the defect in the dipole's cell, with a search for lower electronic states, in our DFT code, 6 runs (405 atoms): 77 to 80 s each on one H100.", "PBEsol single point of the host alone in the dipole's cell, on a finer mesh, in our DFT code (405 atoms): 27 s on one H200.", "PBEsol single point of the defect in the dipole's cell, on a finer mesh, in our DFT code, 3 runs (405 atoms): 28 s each on one H100.", "r²SCAN single point of the defect in the dipole's cell, with a search for lower electronic states, in our DFT code (405 atoms): 128 s on one H100.", "r²SCAN single point of the host alone in the dipole's cell, with a search for lower electronic states, in our DFT code (405 atoms): 124 s on one H100.", "RPBE single point of the defect in the dipole's cell, with a search for lower electronic states, in our DFT code (405 atoms): 72 s on one H100.", "RPBE single point of the host alone in the dipole's cell, with a search for lower electronic states, in our DFT code (405 atoms): 76 s on one H200.", "PBEsol relaxation of the host alone in the perfect supercell, with a search for lower electronic states, in our DFT code (216 atoms): 707 s on 16 vCPUs (AMD EPYC).", "PBEsol relaxation of the defect in the perfect supercell, with a search for lower electronic states, in our DFT code (216 atoms): 27 s on one H100.", "PBEsol single point of the host alone in the perfect supercell, on a finer mesh, in our DFT code (216 atoms): 22 s on one H200.", "PBEsol single point of the defect in the perfect supercell, on a finer mesh, in our DFT code (216 atoms): 20 s on one H100.", "r²SCAN single point of the defect in the perfect supercell, with a search for lower electronic states, in our DFT code (216 atoms): 42 s on one H100.", "r²SCAN single point of the host alone in the perfect supercell, with a search for lower electronic states, in our DFT code (216 atoms): 1,597 s on 16 vCPUs (AMD EPYC).", "RPBE single point of the defect in the perfect supercell, with a search for lower electronic states, in our DFT code (216 atoms): 26 s on one H100.", "RPBE single point of the host alone in the perfect supercell, with a search for lower electronic states, in our DFT code (216 atoms): 891 s on 16 vCPUs (AMD EPYC)."]}